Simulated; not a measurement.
{"formula": "YRh2Pt", "space_group": "R-3m", "property": "Bader charges", "method": {"name": "r²SCAN, with Bader's analysis of the density", "program": "our DFT code", "known_error": "In our tests on over 100 crystals, our DFT code's and VASP's mean charges of an element differed by 0.01 e in the median, and by about 0.3 e at most, in perchlorates, where our DFT code's match a calculation with all the electrons."}, "notes": ["Sites are numbered by element in the order of the structure's list, and are given only where an element's atoms differ by 0.05 e or more.", "A Bader charge is not an oxidation state: in a salt it's usually smaller, and in an alloy it also counts how the atoms share the space.", "Our own script averages the atoms' charges, and gives any maximum of the density on a bond between two like atoms of a non-metal or metalloid to those atoms.", "Electrons between the atoms, as in an electride, count as an atom's unless the density has a maximum there.", "The values leave out spin–orbit coupling."], "values": {"mean_charges_e": {"Y": 1.78, "Rh": -0.49, "Pt": -0.8}, "charges_of_unlike_sites_e": {"Y1": 1.87, "Y2": 1.73, "Pt1": -1.07, "Pt2": -0.67}, "mean_basin_volumes_Å3": {"Y": 14.6, "Rh": 17.8, "Pt": 19.7}}, "structure": {"cell": {"a": 5.252, "c": 26.299}, "sites": [["Y", "3a", 0, 0, 0], ["Y", "6c", 0, 0, 0.1384], ["Rh", "18h", 0.1653, 0.8347, 0.2499], ["Pt", "3b", 0, 0, 0.5], ["Pt", "6c", 0, 0, 0.3331]], "relaxed_in": "r²SCAN", "starting_structure": "a guess, made by putting other elements into another crystal's structure, and relaxing or resizing it with learned potentials"}, "ground_state": {"method": "r²SCAN", "program": "our DFT code", "energy_above_hull_meV_per_atom": 0, "magnetic_order": "none"}, "run_times": {"this_property": ["Our DFT code, r²SCAN single point with Bader charges (12 atoms, 500 k-points): 39 s on 4 vCPUs (AMD EPYC)."]}}